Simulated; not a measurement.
{"material": "I-42d CaGeN₂(001) on Fd-3m MgAl₂O₄(100)", "family": "junctions of semiconductors and insulators", "design": {"substrate": "MgAl2O4", "film": "CaGeN2", "fit": 1}, "method": "One abrupt interface between two stoichiometric slabs in vacuum, at 0 K, with the film strained to the substrate. Indices are on the axes of each space group's standard setting. Each crystal was relaxed beforehand in r²SCAN+rVV10 in VASP. The learned potential PET-MAD ranked its faces and endings, and with D3 chose the arrangement, and but for magnetic metals and some other magnets set the film's thinning and inner displacements and each slab's far face, which DFT holds as they are. r²SCAN+rVV10 in our DFT code (PAW, 480 eV, dipole correction) relaxed up to 6 Å on each side of the interface, and the same atoms of each slab alone, for up to three pairs of endings. The values are those of the pair with the highest work of separation less the cost of its two cuts, which is the potential's less what the bare slabs gain in DFT. That pair's bare substrate is then looked up in a table, made once beforehand, of the slabs that this library's calculations relaxed for the same cut of that face. The lowest in the same cell and on the same k-mesh is taken, unless one on another mesh, or in a smaller cell that tiles this one, is clearly lower. Any with more paired anions is passed over. The table's slab is run as it stands, in this cell and on this k-mesh, and here it's 0.81 J/m² lower than the search's own. So the work of separation, the substrate's bare levels and the dipole are that slab's. The bare film is the search's own, and may not be its lowest. The field that carries the joined cell's band edges to the interface is still fitted with the search's own slab. Band edges are those of the unstrained bulk crystals in HSE06, plus any spin–orbit shift, lined up by the atoms' potentials in each slab's middle, and followed to the interface along any field there. The spin–orbit shifts of CaGeN₂ are from r²SCAN in VASP.", "check_against_measurements": {"summary": "The valence offsets were compared with published measurements on 103 pairs, whatever face was measured, and the conduction offsets on 40, many of them derived from measured gaps. They were 0.91 and 0.93 eV off (root mean square). Half of the valence offsets were within 0.38 eV, but 19 missed by over 1 eV, and the worst by 3.9 eV. Sorted afterwards, those with a face that is said to be made neutral by a partly filled plane, or with a warning of a field, did no better than predicting no change, and those with a gap of over 6 eV were about 1.2 eV off. The work and the dipole are unchecked. About a fifth of the library was added after this comparison: most of its magnets, ordered alloys and semimetals, every crystal of over 24 atoms, and those with Pr, Nd or a noble gas.", "properties": {"valence offset": {"bar": "missed, with a mean error in a change of 0.92 eV, against a bar of 0.35 and 1.76 for predicting no change", "least_change_taken_as_resolved": "0.95 eV"}, "conduction offset": {"bar": "missed, with a mean error in a change of 0.70 eV, against a bar of 0.35 and 1.42 for predicting no change", "least_change_taken_as_resolved": "0.95 eV"}}}, "known_limit": "Our DFT code often warns that a k-mesh, which is shifted off Γ, lacks the crystal's symmetry. For 107 bulk crystals with that warning, the HSE06 gaps were within 0.1 eV of VASP's. Its effect on the slabs is untested.", "warnings": ["Nothing tests how far the two crystals would react in time, or whether this interface could be grown. Other faces, endings or oxygen contents can give very different values."], "caution": "Some of these results are doubtful; see the notes after them.", "substrate": {"formula": "MgAl2O4", "space_group": "Fd-3m", "lattice_lengths_A": [8.062, 8.062, 8.062], "face": "(100)", "cells_in_the_ending": 1, "outer_planes_before_relaxing": "AlO₂, Mg at 1.1 Å, Al₂O₄ at 2.1 Å (the cut goes through a plane of Al₂O₄, and leaves it partly filled, with AlO₂)", "on_the_relaxed_bare_face": "each element's outermost atom lies at a depth of 0.0 Å for O, 1.0 Å for Al and 1.2 Å for Mg", "hse06_gap_eV": 7.27, "r2scan_rvv10_gap_without_spin_orbit_coupling_eV": 6.22, "spin_orbit_coupling_included": false, "bare_ionisation_energy_eV": 8.99, "bare_electron_affinity_eV": 1.72}, "film": {"formula": "CaGeN2", "space_group": "I-42d", "lattice_lengths_A": [5.435, 5.435, 7.067], "face": "(001)", "cells_in_the_ending": 1, "outer_planes_before_relaxing": "N, CaGe at 0.9 Å, N₂ at 1.8 Å, CaGe at 2.7 Å (the cut goes through a plane of N₂, and leaves it partly filled, with N)", "on_the_relaxed_bare_face": "each element's outermost atom lies at a depth of 0.0 Å for N, 0.4 Å for Ca and 0.5 Å for Ge", "note": "The lattice lengths are the unstrained crystal's, and the bare levels the strained film's.", "hse06_gap_eV": 4.01, "r2scan_rvv10_gap_without_spin_orbit_coupling_eV": 3.28, "spin_orbit_coupling_included": true, "bare_ionisation_energy_eV": 5.64, "bare_electron_affinity_eV": 1.63}, "fit": "1 cell of CaGeN₂(001) on 1 of MgAl₂O₄(100), with [010] along [011], in 32.5 Å² and 107 atoms; the film is strained by +4.9% and +4.9% in the plane and −5.9% along its normal", "values": {"valence_offset_eV": null, "conduction_offset_eV": null, "work_of_separation_J_per_m2": null, "shortest_distance_across_A": null, "interface_dipole_eV": null, "alignment": null}, "standard_errors": {}, "definitions": {"valence_offset_eV": "The film's valence edge less the substrate's.", "conduction_offset_eV": "The film's conduction edge less the substrate's.", "work_of_separation_J_per_m2": "The energy to part the interface into two relaxed slabs, with the film still strained.", "shortest_distance_across_A": "The shortest distance between an atom of the substrate and one of the film.", "interface_dipole_eV": "How far joining raises the film's levels against the substrate's, from where a common vacuum level puts them."}, "search": ["MgAl₂O₄ ends, before relaxing and in one cell of its face, in AlO₂, Mg at 1.1 Å, Al₂O₄ at 2.1 Å (the cut goes through a plane of Al₂O₄, and leaves it partly filled, with AlO₂)", "CaGeN₂ ends, before relaxing and in one cell of its face, in N, CaGe at 0.9 Å, N₂ at 1.8 Å, CaGe at 2.7 Å (the cut goes through a plane of N₂, and leaves it partly filled, with N)"], "other_endings": [], "bonding": null, "structure": {"cell_A": [[5.7, 0.0, 0.0], [0.0, 5.7, 0.0], [0.0, 0.0, 50.4]], "symbols": "O Al O Mg O O Al Al O O Mg O O Al Al O O Mg O O Al Al O O Mg O O Al Al O O Mg O O Al Al O O Mg O O Al Al O O Mg O O Al Al O O Mg O O Al Al O O Mg O Al O N Ca Ge N N Ca Ge N N Ca Ge N N Ca Ge N N Ca Ge N N Ca Ge N N Ca Ge N N Ca Ge N N Ca Ge N N Ca Ge N N Ca Ge N", "substrate_atoms": 63, "positions_from_the_learned_potential_A": [[1.28, 3.2, 6.55], [5.66, 3.94, 7.18], [4.09, 4.57, 7.1], [2.75, 3.1, 7.72], [5.61, 1.12, 8.79], [0.09, 4.37, 8.92], [4.18, 5.61, 8.83], [1.35, 0.05, 9.15], [2.71, 4.44, 9.17], [2.79, 1.27, 8.9], [0.01, 2.7, 9.96], [1.56, 0.08, 10.96], [4.09, 0.01, 10.84], [2.87, 1.45, 10.98], [2.83, 4.28, 11.0], [4.12, 2.85, 11.08], [1.57, 2.84, 11.11], [5.64, 5.7, 12.01], [2.85, 4.12, 12.9], [2.85, 1.58, 12.9], [1.43, 2.85, 13.01], [4.28, 2.85, 13.01], [0.0, 1.58, 13.11], [5.7, 4.12, 13.11], [2.85, -0.0, 14.01], [4.43, 2.85, 14.91], [1.27, 2.85, 14.91], [-0.0, 4.28, 15.02], [-0.0, 1.43, 15.02], [1.27, -0.0, 15.13], [4.43, -0.0, 15.13], [2.85, 2.85, 16.03], [5.7, 1.27, 16.93], [5.7, 4.43, 16.93], [4.28, -0.0, 17.04], [1.43, -0.0, 17.04], [2.85, 4.43, 17.14], [2.85, 1.27, 17.14], [5.7, 2.85, 18.04], [1.58, -0.0, 18.94], [4.12, -0.0, 18.94], [2.85, 1.43, 19.05], [2.85, 4.28, 19.05], [4.12, 2.85, 19.16], [1.58, 2.85, 19.16], [5.7, 5.65, 20.05], [2.85, 4.12, 20.96], [2.85, 1.58, 20.95], [1.43, 2.87, 21.07], [4.27, 2.85, 21.06], [0.02, 1.58, 21.1], [5.68, 4.1, 21.22], [2.92, 5.7, 22.05], [4.42, 2.77, 23.04], [1.26, 2.78, 22.98], [5.6, 4.26, 23.2], [0.03, 1.35, 22.92], [1.37, 5.68, 23.22], [4.51, 0.06, 23.12], [2.81, 2.6, 24.17], [0.1, 4.43, 25.0], [1.65, 5.24, 25.01], [1.77, 1.28, 25.46], [2.82, 0.25, 43.85], [2.05, 2.27, 43.46], [4.36, 5.36, 43.3], [3.98, 3.67, 42.61], [5.7, 0.73, 42.6], [1.91, 5.2, 41.74], [4.91, 2.26, 41.79], [0.72, 3.16, 41.11], [3.56, 1.38, 40.79], [4.85, 5.13, 40.1], [2.06, 2.28, 40.11], [1.08, 0.86, 39.31], [2.94, 3.72, 39.24], [4.84, 2.28, 38.44], [1.99, 5.14, 38.44], [3.41, 0.37, 37.6], [0.57, 4.2, 37.61], [1.99, 2.28, 36.78], [4.84, 5.13, 36.78], [3.9, 3.71, 35.95], [0.07, 0.86, 35.95], [1.99, 5.13, 35.11], [4.84, 2.28, 35.12], [0.56, 3.22, 34.28], [3.42, 1.35, 34.28], [4.84, 5.13, 33.45], [1.99, 2.28, 33.45], [1.05, 0.86, 32.63], [2.92, 3.71, 32.63], [4.84, 2.28, 31.79], [1.99, 5.14, 31.79], [3.39, 0.36, 30.92], [0.55, 4.2, 30.98], [1.99, 2.31, 30.04], [4.84, 5.13, 30.12], [3.93, 3.74, 29.23], [0.08, 0.84, 29.28], [2.0, 5.19, 28.59], [4.87, 2.26, 28.45], [0.68, 3.19, 27.79], [3.35, 1.43, 27.7], [4.66, 4.9, 26.75], [2.1, 2.52, 26.8], [2.76, 3.96, 25.8]], "relaxed_positions_A": [[1.28, 3.2, 6.55], [5.66, 3.94, 7.18], [4.09, 4.57, 7.1], [2.75, 3.1, 7.72], [5.61, 1.12, 8.79], [0.09, 4.37, 8.92], [4.18, 5.61, 8.83], [1.35, 0.05, 9.15], [2.71, 4.44, 9.17], [2.79, 1.27, 8.9], [0.01, 2.7, 9.96], [1.56, 0.08, 10.96], [4.09, 0.01, 10.84], [2.87, 1.45, 10.98], [2.83, 4.28, 11.0], [4.12, 2.85, 11.08], [1.57, 2.84, 11.11], [5.64, 5.7, 12.01], [2.85, 4.12, 12.9], [2.85, 1.58, 12.9], [1.43, 2.85, 13.01], [4.28, 2.85, 13.01], [0.0, 1.58, 13.11], [5.7, 4.12, 13.11], [2.85, 0.0, 14.01], [4.43, 2.85, 14.91], [1.27, 2.85, 14.91], [0.0, 4.28, 15.02], [0.0, 1.43, 15.02], [1.27, 0.0, 15.13], [4.43, 0.0, 15.13], [2.85, 2.85, 16.03], [5.7, 1.27, 16.93], [5.7, 4.43, 16.93], [4.28, 0.0, 17.04], [1.43, 0.0, 17.04], [2.85, 4.43, 17.14], [2.85, 1.27, 17.14], [5.7, 2.85, 18.04], [1.58, 0.0, 18.94], [4.12, 0.0, 18.94], [2.85, 1.43, 19.05], [2.85, 4.28, 19.05], [4.12, 2.85, 19.16], [1.58, 2.85, 19.16], [5.7, 5.66, 20.06], [2.85, 4.12, 20.96], [2.85, 1.58, 20.96], [1.43, 2.87, 21.08], [4.27, 2.85, 21.07], [0.02, 1.58, 21.11], [5.69, 4.1, 21.22], [2.92, 5.69, 22.07], [4.41, 2.78, 23.04], [1.26, 2.78, 22.99], [5.61, 4.26, 23.21], [0.03, 1.35, 22.93], [1.36, 5.67, 23.23], [4.51, 0.06, 23.13], [2.8, 2.6, 24.18], [0.1, 4.43, 25.01], [1.64, 5.25, 25.02], [1.75, 1.27, 25.47], [2.82, 0.25, 43.87], [2.05, 2.26, 43.48], [4.36, 5.35, 43.32], [3.98, 3.67, 42.62], [5.7, 0.72, 42.61], [1.91, 5.2, 41.76], [4.91, 2.26, 41.81], [0.72, 3.16, 41.13], [3.56, 1.38, 40.81], [4.85, 5.13, 40.11], [2.06, 2.28, 40.12], [1.08, 0.85, 39.33], [2.94, 3.71, 39.26], [4.84, 2.28, 38.45], [1.99, 5.13, 38.45], [3.41, 0.37, 37.62], [0.57, 4.19, 37.62], [1.99, 2.28, 36.79], [4.84, 5.13, 36.79], [3.9, 3.7, 35.97], [0.07, 0.86, 35.97], [1.99, 5.13, 35.13], [4.84, 2.28, 35.13], [0.56, 3.22, 34.3], [3.42, 1.34, 34.3], [4.84, 5.13, 33.47], [1.99, 2.28, 33.47], [1.05, 0.85, 32.64], [2.92, 3.71, 32.64], [4.84, 2.28, 31.81], [1.99, 5.13, 31.81], [3.39, 0.36, 30.93], [0.56, 4.2, 30.98], [1.99, 2.31, 30.05], [4.84, 5.12, 30.12], [3.93, 3.73, 29.23], [0.07, 0.83, 29.28], [2.0, 5.18, 28.6], [4.86, 2.25, 28.45], [0.68, 3.19, 27.8], [3.35, 1.43, 27.69], [4.66, 4.88, 26.78], [2.09, 2.51, 26.8], [2.76, 3.96, 25.81]], "largest_force_eV_per_A": 0.042}, "notes_on_the_results": {"warnings": ["MgAl₂O₄'s bare levels, and so the dipole, are those of its partly filled plane, and may be far from a real surface's. So may the line-up, where the crystals hardly bond.", "In the slab of CaGeN₂, the elements' potentials have shifted from the bulk's by amounts that differ by 0.40 eV, and their mean places its edges.", "CaGeN₂'s bare levels, and so the dipole, are those of its partly filled plane, and may be far from a real surface's. So may the line-up, where the crystals hardly bond.", "Alone, the slab of MgAl₂O₄ has rearranged, moving an atom of O by 2.8 Å. Its bare levels are that slab's, and the work is measured against it.", "The method joins the film to the table's slab again only where under 0.5 J/m² of work is left, so this joined cell is the search's own, and may not be the lowest. A lower one would have a higher work, and could have another line-up and dipole.", "The comparison with measurements had each search's own bare slabs and joined cell, so it doesn't test a work that is found this way."], "why_null": "Values of valence_offset_eV, conduction_offset_eV, work_of_separation_J_per_m2, shortest_distance_across_A, interface_dipole_eV, alignment and bonding that aren't known to be sound are left out."}, "run_times": ["structure search with the learned potential PET-MAD and D3 (107 atoms): 230 s on 16 vCPUs (Intel Xeon).", "r²SCAN+rVV10 potentials and edges of a bulk crystal in our DFT code, 2 runs (8 to 14 atoms): 4 to 5 s each on 16 vCPUs (AMD EPYC).", "HSE06 band edges of a bulk crystal in our DFT code, 2 runs (8 to 14 atoms): 9 to 11 s each on 16 vCPUs (Intel Xeon).", "r²SCAN+rVV10 relaxation of a slab in our DFT code, 3 runs (44 to 107 atoms): 45 to 284 s each on 16 vCPUs (AMD EPYC, Intel Xeon).", "r²SCAN+rVV10 single point of a slab in our DFT code, 3 runs (44 to 107 atoms): 17 to 137 s each on 16 vCPUs (AMD EPYC, Intel Xeon).", "r²SCAN+rVV10 single point of the table's slab in our DFT code (63 atoms): 21 s on 16 vCPUs (AMD EPYC).", "HSE06 band edges of MgAl₂O₄, at listed points and over the zone, in our DFT code (14 atoms): 17 s on 16 vCPUs (AMD EPYC).", "HSE06 band edges of CaGeN₂, at listed points and over the zone, in our DFT code (8 atoms): 17 s on 16 vCPUs (AMD EPYC)."]}